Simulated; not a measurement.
{"formula": "Sr6Sc2Al4O15", "space_group": "C2", "property": "Bader charges", "method": {"name": "r²SCAN, with Bader's analysis of the density", "program": "our DFT code", "known_error": "In our tests on over 100 crystals, our DFT code's and VASP's mean charges of an element differed by 0.01 e in the median, and by about 0.3 e at most, in perchlorates, where our DFT code's match a calculation with all the electrons."}, "notes": ["Sites are numbered by element in the order of the structure's list, and are given only where an element's atoms differ by 0.05 e or more.", "A Bader charge is not an oxidation state: in a salt it's usually smaller, and in an alloy it also counts how the atoms share the space.", "Our own script averages the atoms' charges, and gives any maximum of the density on a bond between two like atoms of a non-metal or metalloid to those atoms.", "The remaining notes are on the crystal's structure and ground state.", "The gap in r²SCAN is typically 20 to 30% too narrow, by our tests."], "structure": {"cell": {"a": 17.215, "b": 5.626, "c": 7.559, "beta": 91.33}, "sites": [["Sr", "2a", 0, 0, 0], ["Sr", "2b", 0, 0.9401, 0.5], ["Sr", "4c", 0.1621, 0.5464, 0.9722], ["Sr", "4c", 0.1736, 0.5268, 0.4983], ["Sc", "4c", 0.1583, 0.0263, 0.2489], ["Al", "4c", 0.0153, 0.5007, 0.2283], ["Al", "4c", 0.1923, 0.0352, 0.7552], ["O", "2a", 0, 0.4846, 0], ["O", "4c", 0.0549, 0.2225, 0.2779], ["O", "4c", 0.0707, 0.6064, 0.6894], ["O", "4c", 0.0874, 0.7222, 0.2537], ["O", "4c", 0.1401, 0.03, 0.9535], ["O", "4c", 0.1616, 0.0296, 0.5303], ["O", "4c", 0.2383, 0.3012, 0.2278], ["O", "4c", 0.2472, 0.3006, 0.7664]], "relaxed_in": "r²SCAN", "starting_structure": "a guess, made by putting other elements into another crystal's structure, and relaxing or resizing it with learned potentials"}, "values": {"mean_charges_e": {"Sr": 1.61, "Sc": 2.11, "Al": 2.54, "O": -1.6}, "charges_of_unlike_sites_e": {"O1": -1.7, "O2": -1.59, "O3": -1.62, "O4": -1.59, "O5": -1.61, "O6": -1.59, "O7": -1.58, "O8": -1.58}, "mean_basin_volumes_Å3": {"Sr": 16.4, "Sc": 8.3, "Al": 3.5, "O": 15.8}}, "ground_state": {"method": "r²SCAN", "program": "our DFT code", "energy_above_hull_meV_per_atom": 0, "magnetic_order": "none"}, "run_times": {"this_property": ["Our DFT code, r²SCAN single point with Bader charges (27 atoms, 120 k-points): 22 s on 16 vCPUs (AMD EPYC)."]}}